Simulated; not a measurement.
{"material": "I-42d AgInS₂(101) on P6₃/m Si₃N₄(11-20)", "family": "junctions of semiconductors and insulators", "design": {"substrate": "Si3N4", "film": "AgInS2", "fit": 1}, "method": "One abrupt interface between two stoichiometric slabs in vacuum, at 0 K, with the film strained to the substrate. Indices are on the axes of each space group's standard setting. Each crystal was relaxed beforehand in r²SCAN+rVV10 in VASP. The learned potential PET-MAD ranked its faces and endings, and with D3 chose the arrangement, and but for magnetic metals and some other magnets set the film's thinning and inner displacements and each slab's far face, which DFT holds as they are. r²SCAN+rVV10 in our DFT code (PAW, 480 eV, dipole correction) relaxed up to 6 Å on each side of the interface, and the same atoms of each slab alone, for up to three pairs of endings. The values are those of the pair with the highest work of separation less the cost of its two cuts, which is the potential's less what the bare slabs gain in DFT. Band edges are those of the unstrained bulk crystals in HSE06, plus any spin–orbit shift from r²SCAN in VASP, lined up by the atoms' potentials in each slab's middle, and followed to the interface along any field there.", "check_against_measurements": {"summary": "The valence offsets were compared with published measurements on 103 pairs, whatever face was measured, and the conduction offsets on 40, many of them derived from measured gaps. They were 0.91 and 0.93 eV off (root mean square). Half of the valence offsets were within 0.38 eV, but 19 missed by over 1 eV, and the worst by 3.9 eV. Sorted afterwards, those with a face that is said to be made neutral by a partly filled plane, or with a warning of a field, did no better than predicting no change, and those with a gap of over 6 eV were about 1.2 eV off. The work and the dipole are unchecked. About a fifth of the library was added after this comparison: most of its magnets, ordered alloys and semimetals, every crystal of over 24 atoms, and those with Pr, Nd or a noble gas.", "properties": {"valence offset": {"bar": "missed, with a mean error in a change of 0.92 eV, against a bar of 0.35 and 1.76 for predicting no change", "least_change_taken_as_resolved": "0.95 eV"}, "conduction offset": {"bar": "missed, with a mean error in a change of 0.70 eV, against a bar of 0.35 and 1.42 for predicting no change", "least_change_taken_as_resolved": "0.95 eV"}}}, "known_limit": "Our DFT code often warns that a k-mesh, which is shifted off Γ, lacks the crystal's symmetry. For 107 bulk crystals with that warning, the HSE06 gaps were within 0.1 eV of VASP's. Its effect on the slabs is untested.", "warnings": ["Nothing tests how far the two crystals would react in time, or whether this interface could be grown. Other faces, endings or oxygen contents can give very different values."], "caution": "Some of these results are doubtful; see the notes after them.", "substrate": {"formula": "Si3N4", "space_group": "P6_3/m", "lattice_lengths_A": [7.597, 7.597, 2.903], "face": "(11-20)", "cells_in_the_ending": 1, "outer_planes_before_relaxing": "N, Si₂N at 1.0 Å, N at 1.4 Å, SiN₂ at 2.4 Å (the cut goes through a plane of Si₂N₂, and leaves it partly filled, with N)", "on_the_relaxed_bare_face": "each element's outermost atom lies at a depth of 0.0 Å for N and 0.6 Å for Si", "hse06_gap_eV": 5.79, "r2scan_rvv10_gap_without_spin_orbit_coupling_eV": 4.97, "spin_orbit_coupling_included": false, "bare_ionisation_energy_eV": 10.05, "bare_electron_affinity_eV": 4.26}, "film": {"formula": "AgInS2", "space_group": "I-42d", "lattice_lengths_A": [5.877, 5.877, 11.228], "face": "(101)", "cells_in_the_ending": 1, "outer_planes_before_relaxing": "S, In at 0.6 Å, S at 1.2 Å, In at 1.9 Å", "on_the_relaxed_bare_face": "each element's outermost atom lies at a depth of 0.0 Å for S, 1.2 Å for In and 2.9 Å for Ag", "note": "The lattice lengths are the unstrained crystal's, and the bare levels the strained film's.", "hse06_gap_eV": 1.45, "r2scan_rvv10_gap_without_spin_orbit_coupling_eV": 0.78, "spin_orbit_coupling_included": true, "bare_ionisation_energy_eV": 6.45, "bare_electron_affinity_eV": 5.0}, "fit": "2 cells of AgInS₂(101) on 2 of Si₃N₄(11-20), with [010] along [0001], in 76.4 Å² and 220 atoms; the film is strained by +3.8% and −1.2% in the plane and −1.4% along its normal", "values": {"valence_offset_eV": 2.12, "conduction_offset_eV": -2.21, "work_of_separation_J_per_m2": 1.7, "shortest_distance_across_A": 1.8, "interface_dipole_eV": -1.47, "alignment": "straddling (type I), with the lower conduction edge in AgInS₂ and the higher valence edge in AgInS₂"}, "standard_errors": {}, "definitions": {"valence_offset_eV": "The film's valence edge less the substrate's.", "conduction_offset_eV": "The film's conduction edge less the substrate's.", "work_of_separation_J_per_m2": "The energy to part the interface into two relaxed slabs, with the film still strained.", "shortest_distance_across_A": "The shortest distance between an atom of the substrate and one of the film.", "interface_dipole_eV": "How far joining raises the film's levels against the substrate's, from where a common vacuum level puts them."}, "search": ["the learned potential PET-MAD, with D3's dispersion, relaxed 64 placings of 4 pairs of endings, and has a work of separation of 1.70 J/m² for this one", "Si₃N₄ ends, before relaxing and in one cell of its face, in N, Si₂N at 1.0 Å, N at 1.4 Å, SiN₂ at 2.4 Å (the cut goes through a plane of Si₂N₂, and leaves it partly filled, with N)", "AgInS₂ ends, before relaxing and in one cell of its face, in S, In at 0.6 Å, S at 1.2 Å, In at 1.9 Å"], "other_endings": ["in the same DFT with AgInS₂ ending in Ag, S at 0.7 Å, Ag at 1.3 Å, S at 2.0 Å, which ranks 0.38 J/m² behind: valence offset +1.89 eV, conduction offset −2.45 eV, dipole −1.89 eV and work of separation 1.32 J/m², with a bare ionisation energy of 6.27 eV for AgInS₂ and S–Si nearest across (its joined cell's furthest atom, of Ag, moved 2.52 Å; less sure, for a field in a slab, states deep in a bare slab's gap, a rearranged joined cell and a rearranged bare slab)", "in the same DFT with Si₃N₄ ending in Si₂N, N at 1.1 Å, N at 1.4 Å, SiN₂ at 2.3 Å (the cut goes through a plane of Si₂N₂, and leaves it partly filled, with Si₂N) and AgInS₂ ending in Ag, S at 0.7 Å, Ag at 1.3 Å, S at 2.0 Å, which ranks 0.98 J/m² behind: valence offset +0.52 eV, conduction offset −3.81 eV, dipole +0.22 eV and work of separation 1.21 J/m², with a bare ionisation energy of 6.57 eV for Si₃N₄, a bare ionisation energy of 6.27 eV for AgInS₂ and S–Si nearest across (its joined cell's furthest atom, of Ag, moved 3.10 Å; less sure, for a field in a slab, next to no gap in the joined cell, states deep in a bare slab's gap, a rearranged joined cell, a rearranged bare slab and the start of a reaction or of mixing)"], "bonding": "shortest distance across 1.80 Å (S–N, the film's atom first); contacts within 1.17 times their covalent radii and 0.7 Å of both atoms' shortest: S–N 1.3 per nm² at 1.80 Å, S–Si 2.6 per nm² at 2.11–2.17 Å, In–N 3.9 per nm² at 2.15–2.34 Å, In–Si 2.6 per nm² at 2.52–2.74 Å", "structure": {"cell_A": [[5.805, 0.0, 0.0], [0.0, 13.159, 0.0], [0.0, 0.0, 60.48]], "symbols": "N Si N Si N Si N N Si N N Si N Si Si N Si N N Si N N Si N N Si N Si Si N Si N N Si N N Si N N Si N Si Si N Si N N Si N N Si N N Si N Si Si N Si N N Si N N Si N Si N Si N N Si N Si N Si N N Si N N Si N Si Si N Si N N Si N N Si N N Si N Si Si N Si N N Si N N Si N N Si N Si Si N Si N N Si N N Si N N Si N Si Si N Si N N Si N N Si N Si N Si N Ag S Ag S In S In S Ag S Ag S In S In S Ag S Ag S In S In S Ag S Ag S In S In S Ag S Ag S In S In S Ag S Ag S In S In S Ag S Ag S In S In S Ag S Ag S In S In S Ag S Ag S In S In S Ag S Ag S In S In S", "substrate_atoms": 140, "positions_from_the_learned_potential_A": [[2.18, 8.69, 7.84], [0.72, 8.3, 8.42], [0.72, 6.36, 8.7], [2.18, 5.62, 9.12], [0.72, 2.19, 9.14], [2.18, 2.52, 9.82], [2.17, 4.36, 10.18], [0.72, 8.64, 10.26], [0.73, 10.05, 11.11], [2.18, 10.93, 11.31], [2.18, 2.01, 11.57], [0.73, 7.56, 11.56], [2.18, 6.65, 11.68], [2.18, 4.88, 11.78], [0.72, 1.58, 12.37], [0.72, 12.98, 12.59], [2.18, 12.09, 12.66], [0.73, 4.54, 12.63], [0.73, 8.87, 12.85], [2.18, 9.28, 13.81], [2.18, 10.97, 14.0], [0.73, 2.19, 14.0], [0.73, 3.91, 14.22], [2.18, 4.41, 15.02], [2.18, 8.55, 15.37], [0.73, 1.15, 15.38], [2.18, 0.2, 15.41], [2.18, 11.64, 15.59], [0.73, 8.1, 16.21], [0.73, 6.38, 16.39], [2.18, 5.43, 16.42], [0.73, 11.19, 16.43], [0.73, 2.17, 16.78], [2.18, 2.67, 17.58], [2.18, 4.39, 17.8], [0.73, 8.77, 17.8], [0.73, 10.49, 18.01], [2.18, 10.99, 18.82], [2.18, 1.97, 19.17], [0.73, 7.73, 19.18], [2.18, 6.78, 19.2], [2.18, 5.06, 19.39], [0.73, 1.52, 20.01], [0.73, 12.96, 20.19], [2.18, 12.01, 20.22], [0.73, 4.61, 20.23], [0.73, 8.75, 20.58], [2.18, 9.25, 21.38], [2.16, 10.96, 21.57], [0.74, 2.19, 21.6], [0.77, 3.88, 21.81], [2.18, 4.42, 22.63], [2.17, 8.59, 22.96], [0.75, 1.11, 22.96], [2.19, 0.19, 23.02], [2.15, 11.61, 23.17], [0.73, 8.21, 23.86], [0.76, 6.45, 23.99], [2.18, 5.44, 24.07], [0.7, 11.2, 24.0], [0.77, 2.2, 24.34], [2.24, 2.64, 25.23], [2.2, 4.37, 25.44], [0.71, 8.88, 25.46], [0.66, 10.67, 25.69], [2.19, 11.06, 26.32], [0.77, 7.76, 26.76], [2.22, 6.8, 26.78], [2.27, 5.06, 27.08], [0.76, 4.68, 27.83], [5.08, 8.69, 7.84], [3.63, 8.3, 8.42], [3.63, 6.36, 8.7], [5.08, 5.62, 9.12], [3.63, 2.19, 9.14], [5.08, 2.52, 9.82], [5.08, 4.36, 10.18], [3.63, 8.64, 10.26], [3.63, 10.05, 11.11], [5.08, 10.93, 11.31], [5.08, 2.01, 11.57], [3.63, 7.56, 11.56], [5.08, 6.65, 11.68], [5.08, 4.88, 11.78], [3.63, 1.58, 12.37], [3.63, 12.98, 12.59], [5.08, 12.09, 12.66], [3.63, 4.54, 12.63], [3.63, 8.87, 12.85], [5.08, 9.28, 13.81], [5.08, 10.97, 14.0], [3.63, 2.19, 14.0], [3.63, 3.91, 14.22], [5.08, 4.41, 15.02], [5.08, 8.55, 15.37], [3.63, 1.15, 15.38], [5.08, 0.2, 15.41], [5.08, 11.64, 15.59], [3.63, 8.1, 16.21], [3.63, 6.38, 16.39], [5.08, 5.43, 16.42], [3.63, 11.19, 16.43], [3.63, 2.17, 16.78], [5.08, 2.67, 17.58], [5.08, 4.39, 17.8], [3.63, 8.77, 17.8], [3.63, 10.49, 18.01], [5.08, 10.99, 18.82], [5.08, 1.97, 19.17], [3.63, 7.73, 19.18], [5.08, 6.78, 19.2], [5.08, 5.06, 19.39], [3.63, 1.52, 20.01], [3.63, 12.96, 20.19], [5.08, 12.01, 20.22], [3.63, 4.61, 20.23], [3.63, 8.75, 20.58], [5.08, 9.25, 21.38], [5.08, 10.96, 21.57], [3.63, 2.19, 21.59], [3.6, 3.89, 21.81], [5.1, 4.24, 22.81], [5.09, 8.56, 22.97], [3.63, 1.11, 22.94], [5.09, 0.2, 22.98], [5.07, 11.62, 23.16], [3.62, 8.14, 23.76], [3.62, 6.4, 23.93], [5.11, 5.58, 24.08], [3.62, 11.16, 23.93], [3.67, 2.21, 24.3], [5.12, 3.08, 24.44], [5.12, 4.46, 25.38], [3.61, 8.78, 25.32], [3.59, 10.49, 25.53], [4.94, 11.12, 26.37], [3.65, 7.76, 26.7], [5.12, 6.82, 26.71], [5.09, 5.1, 27.02], [3.7, 4.63, 27.87], [4.68, 11.52, 52.04], [3.52, 6.41, 52.64], [2.0, 7.79, 51.29], [2.98, 10.24, 50.99], [4.52, 5.75, 50.52], [0.1, 7.7, 49.73], [4.59, 9.72, 49.15], [0.25, 11.63, 48.55], [1.77, 7.05, 47.88], [3.18, 9.08, 47.22], [1.77, 11.09, 46.55], [0.22, 6.56, 45.9], [4.61, 8.51, 45.28], [0.16, 10.49, 44.65], [1.71, 5.9, 44.03], [3.13, 7.84, 43.41], [1.77, 9.88, 42.74], [0.27, 5.33, 42.09], [4.67, 7.34, 41.41], [0.22, 9.39, 40.76], [4.61, 11.34, 40.15], [3.06, 6.74, 39.51], [1.71, 8.73, 38.89], [3.13, 10.67, 38.27], [4.67, 6.13, 37.61], [0.27, 8.16, 36.95], [4.67, 10.17, 36.28], [3.12, 5.64, 35.62], [1.71, 7.59, 35.01], [3.06, 9.57, 34.37], [1.71, 11.56, 33.75], [0.37, 6.8, 33.07], [5.05, 8.99, 32.82], [0.13, 11.2, 31.91], [2.32, 6.36, 31.05], [3.4, 8.52, 30.9], [1.78, 10.28, 30.43], [0.51, 5.41, 29.45], [4.11, 9.38, 28.6], [0.72, 8.86, 28.63], [1.77, 4.94, 52.04], [0.62, 12.99, 52.64], [4.9, 1.21, 51.29], [0.07, 3.66, 50.99], [1.62, 12.33, 50.52], [3.01, 1.12, 49.73], [1.69, 3.14, 49.15], [3.15, 5.05, 48.55], [4.67, 0.47, 47.88], [0.27, 2.5, 47.22], [4.67, 4.51, 46.55], [3.12, 13.14, 45.9], [1.71, 1.93, 45.28], [3.06, 3.91, 44.65], [4.61, 12.48, 44.03], [0.23, 1.26, 43.41], [4.67, 3.3, 42.74], [3.18, 11.91, 42.09], [1.77, 0.76, 41.41], [3.12, 2.81, 40.76], [1.71, 4.76, 40.15], [0.16, 0.16, 39.51], [4.61, 2.15, 38.89], [0.23, 4.09, 38.27], [1.77, 12.71, 37.61], [3.18, 1.58, 36.95], [1.77, 3.59, 36.28], [0.22, 12.22, 35.62], [4.61, 1.01, 35.01], [0.16, 2.99, 34.37], [4.61, 4.98, 33.75], [2.92, 0.49, 33.25], [1.06, 2.37, 31.97], [3.14, 4.15, 31.88], [4.43, 0.53, 31.37], [5.77, 1.73, 29.81], [4.42, 3.77, 29.77], [3.59, 11.73, 29.48], [3.34, 12.64, 27.19], [2.33, 1.71, 27.12]], "relaxed_positions_A": [[2.18, 8.69, 7.84], [0.72, 8.3, 8.42], [0.72, 6.36, 8.7], [2.18, 5.62, 9.12], [0.72, 2.19, 9.14], [2.18, 2.52, 9.82], [2.17, 4.36, 10.18], [0.72, 8.64, 10.26], [0.73, 10.05, 11.11], [2.18, 10.93, 11.31], [2.18, 2.01, 11.57], [0.73, 7.56, 11.56], [2.18, 6.65, 11.68], [2.18, 4.88, 11.78], [0.72, 1.58, 12.37], [0.72, 12.98, 12.59], [2.18, 12.09, 12.66], [0.73, 4.54, 12.63], [0.73, 8.87, 12.85], [2.18, 9.28, 13.81], [2.18, 10.97, 14.0], [0.73, 2.19, 14.0], [0.73, 3.91, 14.22], [2.18, 4.41, 15.02], [2.18, 8.55, 15.37], [0.73, 1.15, 15.38], [2.18, 0.2, 15.41], [2.18, 11.64, 15.59], [0.73, 8.1, 16.21], [0.73, 6.38, 16.39], [2.18, 5.43, 16.42], [0.73, 11.19, 16.43], [0.73, 2.17, 16.78], [2.18, 2.67, 17.58], [2.18, 4.39, 17.8], [0.73, 8.77, 17.8], [0.73, 10.49, 18.01], [2.18, 10.99, 18.82], [2.18, 1.97, 19.17], [0.73, 7.73, 19.18], [2.18, 6.78, 19.2], [2.18, 5.06, 19.39], [0.73, 1.52, 20.01], [0.73, 12.96, 20.19], [2.18, 12.01, 20.22], [0.73, 4.61, 20.23], [0.73, 8.75, 20.58], [2.18, 9.25, 21.38], [2.16, 10.96, 21.57], [0.73, 2.19, 21.6], [0.76, 3.89, 21.82], [2.18, 4.43, 22.64], [2.17, 8.58, 22.96], [0.75, 1.12, 22.97], [2.19, 0.19, 23.0], [2.16, 11.61, 23.18], [0.73, 8.22, 23.87], [0.76, 6.45, 23.99], [2.18, 5.44, 24.08], [0.7, 11.19, 24.0], [0.77, 2.2, 24.33], [2.24, 2.64, 25.25], [2.19, 4.37, 25.45], [0.72, 8.89, 25.46], [0.68, 10.67, 25.7], [2.2, 11.1, 26.32], [0.77, 7.76, 26.77], [2.22, 6.8, 26.77], [2.26, 5.06, 27.09], [0.76, 4.69, 27.84], [5.08, 8.69, 7.84], [3.63, 8.3, 8.42], [3.63, 6.36, 8.7], [5.08, 5.62, 9.12], [3.63, 2.19, 9.14], [5.08, 2.52, 9.82], [5.08, 4.36, 10.18], [3.63, 8.64, 10.26], [3.63, 10.05, 11.11], [5.08, 10.93, 11.31], [5.08, 2.01, 11.57], [3.63, 7.56, 11.56], [5.08, 6.65, 11.68], [5.08, 4.88, 11.78], [3.63, 1.58, 12.37], [3.63, 12.98, 12.59], [5.08, 12.09, 12.66], [3.63, 4.54, 12.63], [3.63, 8.87, 12.85], [5.08, 9.28, 13.81], [5.08, 10.97, 14.0], [3.63, 2.19, 14.0], [3.63, 3.91, 14.22], [5.08, 4.41, 15.02], [5.08, 8.55, 15.37], [3.63, 1.15, 15.38], [5.08, 0.2, 15.41], [5.08, 11.64, 15.59], [3.63, 8.1, 16.21], [3.63, 6.38, 16.39], [5.08, 5.43, 16.42], [3.63, 11.19, 16.43], [3.63, 2.17, 16.78], [5.08, 2.67, 17.58], [5.08, 4.39, 17.8], [3.63, 8.77, 17.8], [3.63, 10.49, 18.01], [5.08, 10.99, 18.82], [5.08, 1.97, 19.17], [3.63, 7.73, 19.18], [5.08, 6.78, 19.2], [5.08, 5.06, 19.39], [3.63, 1.52, 20.01], [3.63, 12.96, 20.19], [5.08, 12.01, 20.22], [3.63, 4.61, 20.23], [3.63, 8.75, 20.58], [5.08, 9.25, 21.38], [5.08, 10.96, 21.57], [3.63, 2.2, 21.59], [3.61, 3.9, 21.83], [5.1, 4.25, 22.81], [5.09, 8.56, 22.96], [3.63, 1.12, 22.95], [5.09, 0.2, 22.96], [5.08, 11.62, 23.17], [3.62, 8.14, 23.78], [3.62, 6.41, 23.94], [5.1, 5.59, 24.1], [3.62, 11.16, 23.93], [3.66, 2.21, 24.3], [5.12, 3.08, 24.46], [5.11, 4.46, 25.39], [3.62, 8.79, 25.34], [3.6, 10.5, 25.54], [4.96, 11.15, 26.37], [3.66, 7.78, 26.74], [5.12, 6.82, 26.7], [5.09, 5.1, 27.04], [3.7, 4.63, 27.88], [4.67, 11.54, 52.07], [3.51, 6.43, 52.68], [1.99, 7.81, 51.33], [2.97, 10.26, 51.03], [4.51, 5.77, 50.56], [0.09, 7.72, 49.77], [4.58, 9.74, 49.19], [0.24, 11.65, 48.59], [1.76, 7.07, 47.92], [3.16, 9.1, 47.26], [1.76, 11.11, 46.59], [0.21, 6.58, 45.93], [4.6, 8.53, 45.32], [0.15, 10.51, 44.69], [1.7, 5.92, 44.07], [3.12, 7.86, 43.45], [1.76, 9.9, 42.78], [0.26, 5.35, 42.13], [4.66, 7.36, 41.45], [0.21, 9.41, 40.8], [4.6, 11.36, 40.19], [3.05, 6.76, 39.55], [1.7, 8.75, 38.93], [3.12, 10.69, 38.31], [4.66, 6.15, 37.65], [0.26, 8.18, 36.99], [4.66, 10.19, 36.32], [3.11, 5.66, 35.66], [1.69, 7.61, 35.05], [3.05, 9.59, 34.41], [1.7, 11.58, 33.79], [0.35, 6.83, 33.1], [5.01, 9.02, 32.84], [0.11, 11.22, 31.95], [2.19, 6.32, 31.21], [3.35, 8.45, 30.95], [1.76, 10.25, 30.52], [0.52, 5.41, 29.48], [4.09, 9.32, 28.69], [0.73, 8.9, 28.61], [1.76, 4.96, 52.07], [0.61, 13.01, 52.68], [4.89, 1.23, 51.33], [0.06, 3.68, 51.03], [1.61, 12.35, 50.56], [3.0, 1.14, 49.77], [1.68, 3.17, 49.19], [3.14, 5.07, 48.59], [4.66, 0.49, 47.92], [0.26, 2.52, 47.26], [4.66, 4.53, 46.59], [3.11, 13.16, 45.93], [1.69, 1.95, 45.32], [3.05, 3.93, 44.69], [4.6, 12.5, 44.07], [0.22, 1.28, 43.45], [4.66, 3.32, 42.78], [3.16, 11.93, 42.13], [1.76, 0.78, 41.45], [3.11, 2.83, 40.8], [1.69, 4.78, 40.19], [0.15, 0.18, 39.55], [4.6, 2.17, 38.93], [0.22, 4.11, 38.31], [1.76, 12.73, 37.65], [3.16, 1.6, 36.99], [1.76, 3.61, 36.32], [0.21, 12.24, 35.66], [4.6, 1.03, 35.05], [0.15, 3.01, 34.41], [4.6, 5.0, 33.79], [2.91, 0.51, 33.27], [1.07, 2.29, 32.03], [3.15, 4.12, 31.92], [4.46, 0.54, 31.44], [5.75, 1.73, 29.82], [4.43, 3.79, 29.82], [3.59, 11.69, 29.54], [3.38, 12.62, 27.27], [2.31, 1.68, 27.13]], "largest_force_eV_per_A": 0.04}, "notes_on_the_results": {"warnings": ["Alone, the slab of Si₃N₄ carries a field, by which its bare levels were moved 0.16 eV.", "Alone, the slab of Si₃N₄ has states deep in its gap, as a face that isn't fully reconstructed does. Its bare levels, the dipole and the work may therefore be far from a real surface's, and so may the line-up where the crystals hardly bond.", "The joined cell has rearranged, moving an atom of In in AgInS₂ by 2.8 Å, and another search could end elsewhere.", "The crystals have begun to react or mix, and the values include that. These atoms have lost at least half of their shortest bonds to their own crystal, and are bonded to the other: 1 S of AgInS₂ (from In to Si)."]}, "run_times": ["structure search with the learned potential PET-MAD and D3 (220 atoms): 1,070 s on 16 vCPUs (AMD EPYC).", "r²SCAN+rVV10 potentials and edges of a bulk crystal in our DFT code, 2 runs (8 to 14 atoms): 7 s each on 16 vCPUs (AMD EPYC).", "HSE06 band edges of a bulk crystal in our DFT code, 2 runs (8 to 14 atoms): 12 to 20 s each on 16 vCPUs (AMD EPYC).", "r²SCAN+rVV10 relaxation of a slab in our DFT code, 7 runs (80 to 220 atoms): 108 to 2,847 s each on 16 vCPUs (AMD EPYC, Intel Xeon).", "r²SCAN+rVV10 single point of a slab in our DFT code, 7 runs (80 to 220 atoms): 50 to 329 s each on 16 vCPUs (AMD EPYC)."]}